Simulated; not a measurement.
{"property": "nucleation of a metal on a surface: a small cluster", "metal": "Co", "atoms": 3, "substrate": "Ge(100)-(2×1), with one H on each dimer atom", "series": ["Co clusters on Ge(100)-(2×1), with one H on each dimer atom, by the number of atoms", "Clusters of 3 atoms on Ge(100)-(2×1), with one H on each dimer atom, by the metal", "Clusters of 3 Co atoms, by the substrate"], "slab": "The slab was cut from the bulk crystal, with 7 atomic layers and an H-capped back. The lowest 2 layers and their H are held. Its cell has 80 atoms.", "method": "Plane-wave PAW DFT, with a dipole correction, a 2×2 k-mesh shifted off Γ and 0.03 eV of Gaussian smearing, from which the energies are extrapolated to none. r²SCAN+rVV10 (cutoff 510 eV) chose the structures. PBEsol (510 eV) and rev-vdW-DF2 (510 eV) relaxed those again wherever they give a value, with no wider search. All are on r²SCAN+rVV10's lattice. In the DFT code each final energy had a search for lower electronic states with collinear spins, which doesn't try every magnetic order. There is no spin–orbit, zero-point or thermal term, and no vibrations were calculated. The free atom is in each method's lowest state, which needn't be the real atom's.", "search": "The learned potentials PET-MAD-S v1.6.0 and PET-OMat-S v1.0.0 (with D3) and a third one relaxed 594 random, grown and altered starts, some of them as deep as the lone adatom, and any that split or came within 4.3 Å of its periodic image was dropped. r²SCAN+rVV10 at 450 eV on a 1×1 k-mesh shifted off Γ began to relax 13 of their low structures, and went on with 4, of which 1 had the full settings. A potential also chose some of the relaxations' steps, but every structure here ends on DFT's own forces (at most 0.06 eV/Å, or 0.08 in the other relaxed methods). In PBEsol and rev-vdW-DF2 the lone adatom is a lower one, at another site or spin than the one that is printed, from a separate search for its diffusion in the same cell. The clusters had no such search, so that is left out of the agreement on the binding's sign.", "definitions": "On the learned potentials most of this metal's clusters break bonds of this surface, so flat and heaped ones aren't compared. The energies are of the lowest structure that was met by relaxing clusters onto the surface, and include any reaction, so the binding against free atoms is only a lower bound. A positive binding is a gain.", "known_errors": "This method missed our own marks against measurements. In r²SCAN+rVV10, dimers' binding on metals had a median error of 47% (0.09 eV; always guessing the measured median gives 34%), too strong in 6 of 14, with the right sign in 10 of 11 changes over 0.1 eV. Lone atoms' binding, nearly all on metals, had a median error of 26% (0.53 eV; always guessing the measured median gives 15%), too strong in 21 of 26, with the right sign in 48 of 62 changes over 0.1 eV. Whether the flat cluster of six is the lower gave the observed wetting in 50 of 59 pairs, and wrongly said 'wets' in 9 and 'does not wet' in 0, while guessing that metals alone are wetted gets 50. No nitride, silica or passivated face was among these. A search of twice the effort from another seed, on 5 random pairs of this sort, ended over 0.1 eV lower for 3 of 10 structures and as much higher for 1 (by at most 0.6 eV, or 4% of that one's binding against free atoms).", "doubts": ["Some of these results are doubtful; see the notes after them."], "energies_eV": {"binding per atom, against lone adatoms": {"r²SCAN+rVV10": 0.75, "PBEsol": 0.24, "rev-vdW-DF2": 0.33}, "energy per atom over the bulk metal": {"r²SCAN+rVV10": 1.49, "PBEsol": 1.5, "rev-vdW-DF2": 1.5}, "binding per atom, against free atoms": {"r²SCAN+rVV10": 3.41, "PBEsol": 4.32, "rev-vdW-DF2": 3.67}}, "structures_in_r²SCAN+rVV10": {"surface_cell_ang": [[11.31, 0.0], [0.0, 11.31]], "lowest": {"shape": "planar", "distances_between_neighbours_ang": [2.29, 2.75], "each_atom's_nearest_in_the_slab_ang": ["H 1.59, H 1.59, H 1.67, H 1.67, Ge 2.42, Ge 2.42", "H 1.70, H 1.70, Ge 2.37, Ge 2.37", "Ge 2.44, Ge 2.44, Ge 2.61, Ge 2.63, Ge 2.70, Ge 2.70"], "heights_over_the_clean_slab's_highest_atom_but_H_ang": [1.72, 1.57, -1.04], "slab_bonds_parted": {"Ge–Ge": 1, "Ge–H": 2}, "largest_move_of_a_slab_atom_but_H_ang": 0.82, "bader_charge_e": 1.05, "atoms'_Hirshfeld_moments_muB": [1.3, 1.8, 1.7], "moment_of_the_cell_muB": 5.0, "highest_filled_and_lowest_empty_level_on_the_mesh_from_the_vacuum_eV": [-4.73, -3.76], "binding_within_the_cluster_lifted_off_and_frozen_eV": 3.3, "binding_of_that_frozen_cluster_to_the_slab_eV": 6.92, "distance_to_its_periodic_image_ang": 9.7, "atoms_from_its_middle_ang": ["Co 1.29 1.29 0.97", "Co -0.33 -0.33 0.82", "Co -0.96 -0.96 -1.79"], "nearest_slab_atoms_ang": ["H 1.23 -0.23 1.47", "H -0.23 1.23 1.47", "H 2.92 1.01 0.77", "H 1.00 2.92 0.77", "Ge 0.38 -2.31 -0.27", "Ge -2.31 0.38 -0.27", "Ge 2.75 0.98 -0.93", "Ge 0.98 2.75 -0.93", "Ge 0.46 0.46 -3.46", "Ge -2.35 -2.35 -3.52", "Ge -3.65 -0.96 -1.92", "Ge -0.96 -3.66 -1.92", "Ge -1.04 1.78 -1.92", "Ge 1.78 -1.04 -1.92", "Ge -0.94 -0.94 -4.91"]}}, "lone_adatom": {"binding_against_the_free_atom_eV": {"r²SCAN+rVV10": 2.66, "PBEsol": 4.07, "rev-vdW-DF2": 3.34}, "in_r²SCAN+rVV10": {"each_atom's_nearest_in_the_slab_ang": ["Ge 2.35, Ge 2.35, Ge 2.42, Ge 2.50, Ge 2.51, Ge 2.65"], "heights_over_the_clean_slab's_highest_atom_but_H_ang": [-1.66], "largest_move_of_a_slab_atom_but_H_ang": 0.13, "bader_charge_e": 0.14, "atoms'_Hirshfeld_moments_muB": [1.2], "moment_of_the_cell_muB": 1.0, "highest_filled_and_lowest_empty_level_on_the_mesh_from_the_vacuum_eV": [-4.12, -3.49]}}, "free_atom's_unpaired_electrons": {"r²SCAN+rVV10": 3.0, "PBEsol": 3.0, "rev-vdW-DF2": 3.0, "HSE06+D3(BJ)": 3.0}, "bulk_metal_cohesive_energy_eV": {"r²SCAN+rVV10": 4.89, "PBEsol": 5.82, "rev-vdW-DF2": 5.17}, "fcc_Co_over_the_hcp_that_is_the_reference_eV": {"r²SCAN+rVV10": -0.04, "PBEsol": 0.02, "rev-vdW-DF2": 0.02}, "clean_slab_in_r²SCAN+rVV10": {"band_edges_from_the_vacuum_on_a_2x2_mesh_through_Gamma_eV": [-4.9, -3.54]}, "other_runs": "Those of the lone adatom, the clean slab and the other references are in this pair's record of two atoms, and each smaller cluster's in its own.", "notes_on_the_results": {"doubts": ["The lone adatom lies 1.7 Å below the slab's highest atom but H, and so in the surface or a hollow of it.", "An atom of the lowest cluster lies 1.0 Å below the slab's highest atom but H, and so in the surface or a hollow of it.", "In r²SCAN+rVV10 the lone adatom has sunk into the surface, while 2 of the 3 atoms of the cluster that the energies use lie over 1.5 Å higher. So its bindings against lone adatoms include the cost of bringing those up, and don't say how atoms bind when they meet on top of the surface.", "The lowest cluster of 2 lies at another depth than this size's, by over 1.5 Å. So a binding that counts from such a one includes a change of place, and can be large and of either sign.", "On the learned potentials, bonds of the slab parted under 100% of the clusters of four that were let down on it. Such structures are many, so a lower one may well have been missed, for the lone adatom too.", "The program questioned the state or energy of the lone adatom in HSE06+D3(BJ) (dispersion_reference_change) and the lowest cluster of 2 in HSE06+D3(BJ) (dispersion_reference_change)."]}, "run_times": ["relaxations with a learned potential, and not DFT, 2 runs (83 atoms): 13 to 19 s each on one shared H100.", "search for a cluster's structures on the learned potential PET-MAD-S v1.6.0 (83 atoms): 1,109 s on 8 vCPUs (AMD EPYC).", "search for a cluster's structures on the learned potential PET-OMat-S v1.0.0 (83 atoms): 750 s on 8 vCPUs (AMD EPYC).", "r²SCAN+rVV10 points of a first look at a cluster, in the DFT code, 2 runs (83 atoms): 12 to 13 s each on one H100.", "r²SCAN+rVV10 points of a first look at a cluster (first steps chosen on PET-MAD-S v1.6.0, corrected to them), in the DFT code, 6 runs (83 atoms): 20 to 40 s each on one H100.", "r²SCAN+rVV10 points of a first look at a cluster (first steps chosen on PET-OMat-S v1.0.0, corrected to them), in the DFT code, 5 runs (83 atoms): 18 to 22 s each on one H100.", "r²SCAN+rVV10 points that relax a cluster, in the DFT code (83 atoms): 15 s on one H100.", "r²SCAN+rVV10 points that relax a cluster (first steps chosen on PET-OMat-S v1.0.0, corrected to them), in the DFT code, 2 runs (83 atoms): 20 to 38 s each on one H100.", "r²SCAN+rVV10 points that relax a cluster (first steps chosen on PET-MAD-S v1.6.0, corrected to them), in the DFT code (83 atoms): 32 s on one H100.", "r²SCAN+rVV10 points that relax a cluster, with the search for lower states, in the DFT code, 2 runs (83 atoms): 41 to 50 s each on one H100.", "search for a cluster's structures at the lone adatom's depth, on the learned potential PET-MAD-S v1.6.0, 2 runs (83 atoms): 109 to 206 s each on 16 vCPUs (Intel Xeon).", "search for a cluster's structures at the lone adatom's depth, on the learned potential PET-OMat-S v1.0.0, 2 runs (83 atoms): 68 to 157 s each on 16 vCPUs (Intel Xeon).", "PBEsol points that relax a cluster, with the search for lower states, in the DFT code (83 atoms): 78 s on one H100.", "rev-vdW-DF2 points that relax a cluster, with the search for lower states, in the DFT code (83 atoms): 49 s on one H100.", "r²SCAN+rVV10 single points of a cluster lifted off its slab, with the search for lower states, in the DFT code (3 atoms): 29 s on one H100."]}